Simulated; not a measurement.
{"property": "cleavage with guests", "host": "Mo", "host_structure": "bcc", "plane": "(1 0 0)", "guest": "S on Mo sites", "coverage": "2.52 per nm², which is 1 in 4 of the plane's own cells", "series": ["The cleavage of bcc Mo on (1 0 0), with guests on Mo sites, 1 in 4 cells", "The cleavage of bcc Mo on (1 0 0), with S on Mo sites"], "definition": "The guests lie in an ordered sheet at the cut. The work of separation is the energy to part the crystal at a cut, per unit area, and so is the sum of the two new faces' energies. The rigid one moves the two sides apart with no atom relaxed, and the traction is its slope with the opening. The relaxed work's change for each guest is the guest's energy on the new face less that in the crystal, which is the segregation energy in Rice and Wang's theory of embrittlement. A negative one weakens the crystal. The number of guests is fixed, as in a fast fracture, and every cell is neutral. The relaxed work takes them from their lowest form in the crystal to their lowest on a face, and the rigid one parts the crystal as it has relaxed around them. The rigid values are those of one cut. The cut one layer further along, or one that leaves the guests on the other half, can be weaker. Other defects of the same atoms in the crystal, such as an interstitial guest beside a vacancy, weren't searched, and may be lower. The z axis is the plane's normal, so a slab's upper face is (1 0 0).", "method": "r²SCAN in VASP 6.6.1 (a patched build), on 40 sites that are 15.8 Å thick, in a cell of 6.30 × 6.30 Å, with about 12.5 Å of vacuum once they're apart. The learned potential PET-MAD ranked the plane's cuts, of which r²SCAN's lowest was taken, and searched the clean faces for a reconstruction in this cell. It then relaxed the guest from the faces' outermost Mo sites, and from each sort of Mo site in the crystal, in 22 relaxations. r²SCAN relaxed the lowest forms, and every value and structure here is DFT's. In the crystal the plane's lattice and the cell's lean were held, and its height relaxed on the coarser mesh, so the traction at no opening isn't quite zero. The guest was given no moment of its own in its relaxations. In the guest's relaxations, the host's own atoms were given moments only on a face whose clean form has some. Proposed forms in which a layer peels off, or a whole dense plane of a clean face slides onto other sites, were left out, since in a metastable crystal they begin another phase. The slab's middle, with 8 of its atoms, was held as in the crystal. The rest was relaxed on 18 k-points, and the energy is on 49 k-points, with Methfessel–Paxton smearing of 0.16 eV and, where its faces differ, a dipole correction. A relaxation had that only if the slab has a gap and its two vacuum levels differ by over 1 eV. The closed cell has the same points in the plane, and its cut was opened by lengthening its third vector, with fewer points along that as it opens, which can move the curve's tail by up to 3% of the work. All values are from plane waves to 600 eV and the PAW datasets Mo_sv_GW and S_h. Stresses were corrected for the basis's Pulay stress. Moments, parallel on each face, were tried on any d elements among the atoms that lose bonds. A magnetic state is given if it's over 4 meV lower, so where moments are just setting in, a traction can be too high by a few per cent of the peak. PBEsol, RPBE and r²SCAN+rVV10 repeated the key energies, and the traction at r²SCAN's peak, as single points on its structures, strained to their own lattices, but for r²SCAN+rVV10, which is on r²SCAN's. The other functionals had the starting moments of r²SCAN's magnetic states, and tried no others. Bader's charges are from critic2. Neighbours are listed out to 3.33 Å, or to 1.22 times the nearest one's distance if that is more, and gaps are those on the k-mesh. There is no spin–orbit coupling, zero-point motion or temperature.", "known_errors": "On the cases calculated so far, the main method missed its check against published measurements, most of them taken from abstracts or at second hand: against solutes' measured enthalpies of segregation to elements' surfaces, the sign was right in 63 of 69. The size was off by 85% (0.33 eV) at the median of 30, and typically 1.7 times the measured one, and the order was right in 87% of the pairs whose measurements differ by over 30%. In a few tests, a finer k-mesh, a thicker slab or single points in a second code, our DFT code, moved a guest's change in the relaxed work by about 0.01 eV, or under 1% of its cell's work. A harder search of 9 random cases moved none by over 0.01 eV. Those forms are included, but a face, or a guest on a site, may have a lower one too. The changes in the rigid work and the traction depend far more on the guest's form, and on how it lies to the cut: with N in AlN, two equally low forms give the first as 0.0 and −1.0 eV. ", "doubts": ["Some of these results are doubtful; see the notes after them."], "change_in_the_relaxed_work_eV_per_guest": {"r2SCAN": -3.08, "PBEsol": -2.75, "RPBE": -2.76, "r2SCAN+rVV10": -3.12}, "agreement_on_that_change": "The methods agree on the sign. They span 0.37 eV, or 13% of their mean size.", "change_in_the_relaxed_work_percent": {"r2SCAN": -18.2, "PBEsol": -15.9, "RPBE": -18.4, "r2SCAN+rVV10": -16.8}, "change_in_the_rigid_work_eV_per_guest": {"r2SCAN": -3.01, "PBEsol": -2.57, "RPBE": -2.69, "r2SCAN+rVV10": -3.04}, "change_in_the_peak_traction_percent": {"r2SCAN": -12.9, "PBEsol": -9.1, "RPBE": -11.3, "r2SCAN+rVV10": -12.2}, "agreement_on_the_traction's_change": "The methods agree on the sign. They span 3.8 percentage points, or 33% of their mean size.", "relaxed_work_of_separation_J_per_m2": {"with_guests": {"r2SCAN": 5.57, "PBEsol": 5.96, "RPBE": 4.86, "r2SCAN+rVV10": 6.23}, "clean": {"r2SCAN": 6.81, "PBEsol": 7.08, "RPBE": 5.96, "r2SCAN+rVV10": 7.48}}, "peak_traction_GPa": {"with_guests": {"r2SCAN": 37.3, "PBEsol": 38.4, "RPBE": 32.9, "r2SCAN+rVV10": 39.2}, "clean": {"r2SCAN": 42.9, "PBEsol": 42.2, "RPBE": 37.1, "r2SCAN+rVV10": 44.6}}, "cut": {"bonds_broken_in_the_cell": "16 Mo–Mo of 2.73 Å, 8 Mo–Mo of 3.15 Å", "outermost_atoms": "4 Mo on both faces", "gap_between_its_atomic_planes_ang": 1.58}, "perfect_crystal_r2SCAN": {"space_group": "Im-3m (229)", "conventional_cell_to_which_the_indices_refer": {"a_ang": 3.151}, "atoms": [{"element": "Mo", "neighbours_ang": "8 Mo at 2.729, 6 Mo at 3.151", "bader_charge_e": 0.0}]}, "guest_in_the_crystal_r2SCAN": {"distance_from_the_cut's_middle_ang": 0.79, "neighbours_ang": "4 Mo at 2.461, 1 Mo at 2.725, 4 Mo at 3.053, 2 Mo at 3.207, 2 Mo at 3.228", "bader_charge_e": -1.01, "expansion_along_the_normal_on_the_coarser_mesh_ang": 0.0, "that_on_the_finer_mesh_estimated_from_its_remaining_stress_ang": -0.04, "starts_on_the_coarser_mesh": [{"start": "one of the search's", "energy_eV": 0.13, "distance_from_the_cut's_middle_ang": 0.78, "neighbours_ang": "8 Mo at 2.712, 4 Mo at 3.151, 2 Mo at 3.161"}, {"start": "one of the search's", "ended": "as the one given"}], "structure": {"cell_ang": [[6.303, 0.0, 0.0], [0.0, 6.303, 0.0], [0.0, 0.0, 15.753]], "atoms_ang": ["Mo 1.592 -1.589 0.788", "Mo 3.190 -3.166 2.401", "Mo 4.734 -4.746 3.951", "Mo 6.306 -6.317 5.500", "Mo 7.883 -7.893 7.096", "Mo 9.452 -9.469 8.679", "Mo 11.036 -11.049 10.240", "Mo 12.584 -12.620 11.846", "Mo 14.198 -14.194 13.403", "Mo 1.592 1.559 0.788", "Mo 3.140 -0.015 2.362", "Mo 4.734 -1.586 3.951", "Mo 6.302 -3.166 5.521", "Mo 7.883 -4.742 7.096", "Mo 9.455 -6.317 8.669", "Mo 11.036 -7.889 10.240", "Mo 12.615 -9.469 11.829", "Mo 14.198 -11.046 13.403", "Mo 15.843 -12.620 14.972", "Mo 4.724 -1.588 0.801", "Mo 6.312 -3.166 2.362", "Mo 7.883 -4.741 3.938", "Mo 9.455 -6.317 5.522", "Mo 11.035 -7.895 7.096", "Mo 12.605 -9.469 8.670", "Mo 14.186 -11.044 10.253", "Mo 15.745 -12.620 11.829", "Mo 17.330 -14.194 13.390", "Mo 18.827 -15.772 14.972", "Mo 4.724 1.559 0.801", "Mo 6.281 -0.015 2.345", "Mo 7.883 -1.591 3.938", "Mo 9.452 -3.166 5.512", "Mo 11.035 -4.740 7.096", "Mo 12.609 -6.317 8.691", "Mo 14.186 -7.894 10.253", "Mo 15.795 -9.469 11.790", "Mo 17.330 -11.047 13.390", "Mo 18.924 -12.620 14.972", "S 15.249 -15.772 14.972"]}}, "guest_on_a_face_r2SCAN": {"face": "upper", "height_over_the_host's_outermost_atom_ang": -0.14, "neighbours_ang": "4 Mo at 2.554, 1 Mo at 2.797, 4 Mo at 3.154", "bader_charge_e": -0.99, "work_function_eV": {"upper_face": 3.41, "lower_face": 3.97}, "starts_on_the_coarser_mesh": [{"start": "one of the search's", "ended": "as the one given"}], "structure": {"cell_ang": [[6.303, 0.0, 0.0], [0.0, 6.303, 0.0], [0.0, 0.0, 26.7]], "atoms_ang": ["Mo 1.747 -1.399 6.360", "Mo 3.143 -3.160 7.793", "Mo 4.730 -4.724 9.409", "Mo 6.301 -6.304 10.954", "Mo 7.878 -7.878 12.553", "Mo 9.454 -9.454 14.128", "Mo 11.028 -11.028 15.724", "Mo 12.606 -12.605 17.222", "Mo 14.160 -14.157 18.913", "Mo 1.403 1.403 6.359", "Mo 3.160 0.009 7.792", "Mo 4.725 -1.578 9.410", "Mo 6.302 -3.151 10.956", "Mo 7.878 -4.727 12.553", "Mo 9.454 -6.303 14.128", "Mo 11.030 -7.878 15.725", "Mo 12.607 -9.452 17.238", "Mo 14.160 -11.051 18.912", "Mo 15.752 -12.601 20.233", "Mo 4.555 -1.748 6.362", "Mo 6.312 -3.142 7.792", "Mo 7.877 -4.729 9.408", "Mo 9.454 -6.304 10.956", "Mo 11.030 -7.878 12.553", "Mo 12.606 -9.454 14.128", "Mo 14.185 -11.026 15.724", "Mo 15.759 -12.604 17.238", "Mo 17.357 -14.157 18.916", "Mo 18.913 -15.762 20.233", "Mo 4.904 1.747 6.360", "Mo 6.295 -0.008 7.791", "Mo 7.882 -1.573 9.409", "Mo 9.453 -3.153 10.955", "Mo 11.030 -4.727 12.553", "Mo 12.606 -6.303 14.128", "Mo 14.183 -7.880 15.724", "Mo 15.757 -9.455 17.307", "Mo 17.357 -11.051 18.913", "Mo 18.903 -12.611 20.245", "S 15.759 -15.754 20.104"]}}, "clean_slab_r2SCAN": {"work_function_eV": 3.97, "largest_move_from_the_crystal's_sites_ang": 0.27, "gain_over_the_plane's_own_cell_by_reconstructing_J_per_m2": 0.15}, "rigid_opening_with_guests_r2SCAN": {"columns": ["opening_ang", "energy_J_per_m2", "traction_GPa", "largest_moment_muB"], "rows": ["0 | 0.0 | 0.81 | –", "0.25 | 0.427 | 28.6 | –", "0.45 | 1.091 | 36.3 | –", "0.57 | 1.535 | 37.3 | –", "0.65 | 1.833 | 37.0 | –", "0.9 | 2.719 | 33.4 | –", "1.4 | 4.127 | 23.0 | –", "2.2 | 5.396 | 10.3 | 0.7", "apart | 6.359 | – | 1.04"]}, "rigid_opening_clean_r2SCAN": {"columns": ["opening_ang", "energy_J_per_m2", "traction_GPa", "largest_moment_muB"], "rows": ["0 | 0.0 | -0.46 | –", "0.25 | 0.418 | 31.0 | –", "0.45 | 1.153 | 40.9 | –", "0.65 | 2.0 | 42.9 | –", "0.9 | 3.052 | 40.6 | –", "1.4 | 4.792 | 29.3 | –", "2.2 | 6.391 | 12.4 | 0.62", "apart | 7.573 | – | 0.74"]}, "notes_on_the_results": {"doubts": ["From either of two starts, a single point for PBEsol's value kept under half the moments of the state that it repeats, so it may be another magnetic state's.", "From either of two starts, a single point for RPBE's value kept under half the moments of the state that it repeats, so it may be another magnetic state's.", "r²SCAN gave the host's atoms at the faces moments of up to 1.04 μB, though the crystal isn't a magnet. It tends to overstate metals' magnetism."]}, "run_times": ["r²SCAN relaxation of the crystal, in VASP (1 atoms): 178 s on 16 vCPUs (AMD EPYC).", "a search of cuts and their faces on the learned potential PET-MAD (10 atoms): 68 s on 16 vCPUs (Intel Xeon).", "r²SCAN relaxation of a slab, in VASP (10 atoms): 504 s on 16 vCPUs (AMD EPYC).", "r²SCAN trial of moments, in VASP (10 atoms): 2,384 s on 16 vCPUs (AMD EPYC).", "r²SCAN relaxation of a slab, from a shake, in VASP (10 atoms): 1,091 s on 16 vCPUs (AMD EPYC).", "a search of faces in a wider cell on the learned potential PET-MAD (40 atoms): 252 s on 16 vCPUs (Intel Xeon).", "r²SCAN relaxation of a slab, in VASP, 3 runs (40 atoms): 1,081 to 7,190 s each on 32 vCPUs (AMD EPYC).", "r²SCAN trial of moments, in VASP (40 atoms): 6,161 s on 32 vCPUs (AMD EPYC).", "r²SCAN relaxation of a slab, from a shake, in VASP (40 atoms): 6,433 s on 32 vCPUs (AMD EPYC).", "a search of a guest's sites on the learned potential PET-MAD (40 atoms): 172 s on 16 vCPUs (AMD EPYC).", "r²SCAN single point of the closed cell, in VASP, 3 runs (40 atoms): 1,000 to 1,833 s each on 32 vCPUs (AMD EPYC).", "r²SCAN single point of a slab, in VASP, 4 runs (40 atoms): 3,137 to 8,153 s each on 32 vCPUs (AMD EPYC, Intel Xeon).", "r²SCAN single point of a partly opened cut, in VASP, 13 runs (40 atoms): 1,356 to 16,908 s each on 32 vCPUs (AMD EPYC).", "PBEsol relaxation of the crystal, in VASP (1 atoms): 78 s on 16 vCPUs (AMD EPYC).", "PBEsol single point of the closed cell, in VASP, 2 runs (40 atoms): 855 to 1,034 s each on 32 vCPUs (AMD EPYC, Intel Xeon).", "PBEsol single point of a slab, in VASP, 6 runs (40 atoms): 1,505 to 9,742 s each on 32 vCPUs (AMD EPYC, Intel Xeon).", "PBEsol single point of a partly opened cut, in VASP, 2 runs (40 atoms): 907 to 1,482 s each on 32 vCPUs (Intel Xeon).", "RPBE relaxation of the crystal, in VASP (1 atoms): 36 s on 16 vCPUs (AMD EPYC).", "RPBE single point of the closed cell, in VASP, 2 runs (40 atoms): 942 to 1,349 s each on 32 vCPUs (AMD EPYC, Intel Xeon).", "RPBE single point of a slab, in VASP, 6 runs (40 atoms): 1,734 to 7,723 s each on 32 vCPUs (AMD EPYC, Intel Xeon).", "RPBE single point of a partly opened cut, in VASP, 2 runs (40 atoms): 847 to 1,598 s each on 32 vCPUs (AMD EPYC).", "r²SCAN+rVV10 single point of the closed cell, in VASP, 2 runs (40 atoms): 1,224 to 1,723 s each on 32 vCPUs (AMD EPYC).", "r²SCAN+rVV10 single point of a slab, in VASP, 4 runs (40 atoms): 1,966 to 15,536 s each on 32 vCPUs (AMD EPYC, Intel Xeon).", "r²SCAN+rVV10 single point of a partly opened cut, in VASP, 2 runs (40 atoms): 1,623 to 2,678 s each on 32 vCPUs (AMD EPYC).", "r²SCAN relaxation of the crystal with its guest, in VASP, 2 runs (40 atoms): 2,789 to 3,319 s each on 32 vCPUs (AMD EPYC)."]}